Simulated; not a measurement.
{"formula": "Zr2Mn2Sn", "space_group": "Cmmm", "property": "altermagnetism and spin splitting", "method": {"name": "r²SCAN", "program": "dft", "known_error": "Its classing of a given order agreed with a second analysis for all 137 antiferromagnets in our tests, so it is as sure as the calculated order and structure."}, "notes": ["These values belong to the calculated collinear order, which may well not be the real one, and another order would have others.", "The values leave out spin–orbit coupling.", "The remaining notes are on the crystal's structure and ground state.", "r²SCAN can give a metal moments that are too large, or that the real one lacks, and can choose the wrong order.", "r²SCAN's large moments on Mn made several metals' volumes over 5% too large in our tests."], "caution": "The crystal's structure or ground state is in some doubt; see the notes after the results.", "structure": {"cell": {"a": 4.288, "b": 14.003, "c": 3.235}, "sites": [["Zr", "4i", 0, 0.1201, 0], ["Mn", "4j", 0, 0.2977, 0.5], ["Sn", "2c", 0.5, 0, 0.5]], "relaxed_in": "r²SCAN", "starting_structure": "a guess, made by putting other elements into a structure that a learned potential had relaxed, and scaling its cell"}, "values": {"is_altermagnet": false, "largest_spin_moment_within_a_sphere_μB": 3.46}, "ground_state": {"method": "r²SCAN", "program": "dft", "energy_above_hull_meV_per_atom": 179, "magnetic_order": "antiferromagnetic"}, "notes_on_the_results": {"notes": ["In the calculated order, spins are opposed in half of the Mn–Mn pairs at 2.53 Å and in none at 3.24 Å. The real crystal's pattern can be another.", "It isn't an altermagnet, since a translation takes one spin's atoms to the other's, which makes the two spins' bands the same at every k-point. None of the orders that were searched is one.", "The remaining notes are on the crystal's structure and ground state.", "Another structure of this formula, one built by analogy in space group P4/mbm, lies 69 meV per atom below the crystal.", "In its magnetic order, a distortion strains the crystal by up to 1.3% and shifts atoms by up to 0.06 Å, which is averaged out in the structure that is given."]}}